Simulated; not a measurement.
{"formula": "TiMnC", "space_group": "P-62m", "property": "plasma frequency and Fermi velocity", "method": {"name": "r²SCAN", "program": "The DFT code and BoltzTraP2 26.3.1", "known_error": "In our tests on 28 metals, its plasma frequencies missed the measured ones by 13% in the median and were mostly too high, most of all in the magnets Fe and FeSn, at 1.7 and 2.6 times the measured."}, "notes": ["BoltzTraP2 interpolated the bands from 192 irreducible k-points. The sums over the Fermi surface are at 300 K, without spin–orbit coupling. The plasma frequency is Drude's, unscreened. All electrons are taken to have one mean free path λ, which isn't calculated. Correlations that make electrons heavier are left out."], "caution": "The crystal's structure or ground state is in some doubt; see the notes after the results.", "values": {"plasma_frequency_eV": 2.37, "rms_fermi_velocity_1e5_m_per_s": 2.8, "resistivity_times_mean_free_path_1e-16_ohm_m2": 25.1, "lowest_plasma_frequency_eV": 1.73, "highest_plasma_frequency_eV": 3.3, "resistivity_times_mean_free_path_along_best_axis_1e-16_ohm_m2": 12.2, "resistivity_times_mean_free_path_along_worst_axis_1e-16_ohm_m2": 53.4}, "structure": {"cell": {"a": 5.829, "c": 2.926}, "sites": [["Ti", "3f", 0.4077, 0, 0], ["Mn", "3g", 0.7526, 0, 0.5], ["C", "1a", 0, 0, 0], ["C", "2d", "1/3", "2/3", 0.5]], "relaxed_in": "r²SCAN", "starting_structure": "a guess, made by putting other elements into a known structure and scaling its cell"}, "ground_state": {"method": "r²SCAN", "program": "dft", "energy_above_hull_meV_per_atom": 229, "magnetic_order": "none"}, "notes_on_the_results": {"notes": ["The plasma frequency is 1.73 eV in the ab plane and 3.30 along c, with a root mean square of 2.37. On their own k-mesh, these sums have 0.26 states per eV and atom at the Fermi level.", "The resistivity times λ is 53.4 × 10⁻¹⁶ Ω m² in the ab plane and 12.2 along c, with a harmonic mean of 25.1.", "The remaining notes are on the crystal's structure and ground state.", "The crystal's relaxation moved far from the starting structure."]}, "run_times": {"this_property": ["r²SCAN single point with band energies, 2 runs (9 atoms, 637 k-points): 15 s (bands at 90 k-points) and 19 s (bands at 192 k-points) on 4 vCPUs (AMD EPYC).", "r²SCAN single point with band energies (9 atoms, 637 k-points, bands at 320 k-points): 11 s on 16 vCPUs (AMD EPYC).", "BoltzTraP2, band interpolation and Boltzmann transport, 2 runs (9 atoms, 6 bands): 4 s (90 irreducible k-points) and 5 s (192 irreducible k-points) on 4 vCPUs (Intel Xeon).", "Together these used 5.8 vCPU-minutes."]}}